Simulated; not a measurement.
{"formula": "Ba3As2O", "space_group": "Pbam", "property": "effective masses", "method": {"name": "r²SCAN+rVV10 without spin–orbit coupling or phonons, as the bare bands' conductivity masses, averaged over each edge's carriers at 300 K", "program": "The DFT code and BoltzTraP2 26.3.1", "known_error": "In our tests against HSE06 with spin–orbit coupling, r²SCAN's mean masses were 8% off for the electrons of 12 semiconductors and 13% off for the holes of nine, which were mostly too light."}, "notes": ["A carrier's mass is the harmonic mean over directions.", "The distance to the next band is the least at one k-point, among the states within 0.1 eV of the edge.", "Coordinates of k are in the reciprocal axes of the conventional cell."], "caution": "The crystal's structure or ground state is in some doubt; see the notes after the results.", "structure": {"cell": {"a": 11.675, "b": 11.767, "c": 5.001}, "sites": [["Ba", "4g", 0.0178, 0.1754, 0], ["Ba", "4g", 0.1798, 0.5063, 0], ["Ba", "4h", 0.2415, 0.7453, 0.5], ["As", "4h", 0.0131, 0.3953, 0.5], ["As", "4h", 0.1054, 0.9887, 0.5], ["O", "4g", 0.2359, 0.2099, 0]], "relaxed_in": "r²SCAN+rVV10", "starting_structure": "a guess, made by putting other elements into another crystal's structure, and relaxing or resizing it with learned potentials"}, "values": {"electron_mass_mₑ": 0.9, "electron_masses_by_direction_mₑ": {"along b": 0.55, "along c": 0.93, "along a": 2.5}, "electron_density_of_states_mass_mₑ": 2.3, "effective_density_of_conduction_states_at_300_K_per_cm3": 9e+19, "conduction_bottom_at": "near k = (0.25, 0.44, 0)", "distance_to_the_next_conduction_band_eV": 0.0, "hole_mass_mₑ": 0.55, "hole_masses_by_direction_mₑ": {"along b": 0.36, "along a": 0.44, "along c": 2.2}, "hole_density_of_states_mass_mₑ": 0.69, "effective_density_of_valence_states_at_300_K_per_cm3": 1.4e+19, "valence_top_at": "Γ", "distance_to_the_next_valence_band_eV": 0.16}, "ground_state": {"method": "r²SCAN+rVV10", "program": "dft", "energy_above_hull_meV_per_atom": 0, "magnetic_order": "none"}, "notes_on_the_results": {"notes": ["The remaining notes are on the crystal's structure and ground state.", "At its size, the gap in r²SCAN+rVV10 is typically 20 to 40% too narrow, by our tests, and can be under half the real one."]}, "run_times": {"this_property": ["r²SCAN+rVV10 single point with band energies, 7 runs (24 atoms, 32 k-points): from 11 s (bands at 1 k-point) to 76 s (bands at 320 k-points) on 16 vCPUs (AMD EPYC), summing to 5.8 min.", "BoltzTraP2, band interpolation and Boltzmann transport (24 atoms, 6 bands, 602 irreducible k-points): 9 s on 4 vCPUs (AMD EPYC).", "Together these used 93 vCPU-minutes."]}}